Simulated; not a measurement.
{"formula": "CsHgAlF6", "space_group": "Imma", "property": "orbital make-up of the electronic states", "method": {"name": "r²SCAN, with Löwdin's projections of the states", "program": "our DFT code", "known_error": "In our tests on 61 crystals, our DFT code and VASP agreed within 0.05 eV on a centre and 1 point on a share nine times in ten, but another choice of orbitals often changes a share by 10 to 60% of itself, and typically moves a centre by 0.1 eV, or by 0.3 for an early metal's d and 0.7 for a metal's p."}, "notes": ["Our DFT code projects the states on free atoms' orbitals, made orthogonal by Löwdin's method, and our own script averages over energy, so counts and shares are approximate.", "A shell's centre is the mean energy of the middle 80% of its filled states, over all its element's atoms, and its marks are the means around their 10% and 90% points. Its count includes its share of the bonds, so a formally empty shell has one too.", "What a shell has below the lowest energy that is counted, as in the 2s bands of N, O and F, is left out, so its count can be short.", "Energies are from the valence-band top, and states are counted down to −12 eV, or −17 for Cs 5p and Hg 5d. A shell may have gaps between its marks, so its centre is a mean and needn't be a level. Weight in a distant band can pull a mark far out, and the centre too.", "The shares of the highest filled and the lowest empty state are means over any states that are degenerate with them. Those within 0.3 eV can differ, since a flatter band nearby can outweigh that state.", "The empty d shell of Cs isn't projected on, so the other atoms' shares take in part of that weight.", "These states are calculated without spin–orbit coupling, which would split Cs 5p and Hg 5d.", "The remaining notes are on the crystal's structure and ground state.", "The gap of a halide in r²SCAN is typically 25 to 35% too narrow, by our tests.", "With spin–orbit coupling a gap in r²SCAN is usually too narrow, so it needn't be nearer the real one than the gap without."], "caution": "Some of these results are doubtful; see the notes after them.", "values": {"filled_shells": {"Cs 5p": {"electrons_per_atom": 6.0, "centre_eV": -5.05, "lower_mark_eV": -5.4, "upper_mark_eV": -3.7}, "Hg 5d": {"electrons_per_atom": 9.9, "centre_eV": -3.74, "lower_mark_eV": -5.1, "upper_mark_eV": -1.0}, "Al 3p": {"electrons_per_atom": 0.5, "centre_eV": -4.2, "lower_mark_eV": -5.9, "upper_mark_eV": -2.4}, "F 2p": {"electrons_per_atom": 5.7, "centre_eV": -2.62, "lower_mark_eV": -5.0, "upper_mark_eV": -1.1}}, "shares_within_0.3_eV_of_the_valence_band_top_percent": {"F 2p": 62, "Hg 5d": 35, "the rest": 3}, "shares_within_0.3_eV_of_the_conduction_band_bottom_percent": {"F 2p": 17, "Al 3p": 1, "the rest": 82}, "shares_of_the_highest_filled_state_percent": {"F 2p": 63, "Hg 5d": 34, "the rest": 3}, "shares_of_the_lowest_empty_state_percent": {"F 2p": 15, "the rest": 85}}, "structure": {"cell": {"a": 7.695, "b": 7.279, "c": 10.292}, "sites": [["Cs", "4e", 0, 0.25, 0.6497], ["Hg", "4c", 0.25, 0.25, 0.25], ["Al", "4a", 0, 0, 0], ["F", "4e", 0, 0.25, 0.3553], ["F", "4e", 0, 0.25, 1.0121], ["F", "16j", 0.165, -0.0092, 0.1237]], "relaxed_in": "r²SCAN", "starting_structure": "a guess, made by putting other elements into a known structure and scaling its cell"}, "ground_state": {"method": "r²SCAN", "program": "our DFT code", "energy_above_hull_meV_per_atom": 0, "magnetic_order": "none"}, "notes_on_the_results": {"notes": ["The highest energy at which Cs 5p holds most of the states is −4.96 eV, with no empty range between that and the next filled states.", "The rest of the states lies in shells that aren't named, such as most elements' outer s, or in no orbital, as between the atoms. At the conduction-band bottom it is so large that the named shells are a poor description. Most metals' empty p shells aren't projected on, so their neighbours' counts and shares take in part of that weight.", "The remaining notes are on the crystal's structure and ground state.", "The crystal's relaxation moved far from the starting structure."]}, "run_times": {"this_property": ["Our DFT code, r²SCAN single point with density of states (18 atoms, 5×5×5 k-mesh, 11×11×11 k-mesh for the density of states): 57 s on 16 vCPUs (Intel Xeon)."]}}